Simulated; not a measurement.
{"material": "Fm-3m CaTe(100) on Pnma YF₃(010)", "family": "junctions of semiconductors and insulators", "design": {"substrate": "YF3", "film": "CaTe", "fit": 1}, "method": "One abrupt interface between two stoichiometric slabs in vacuum, at 0 K, with the film strained to the substrate. Indices are on the axes of each space group's standard setting. Each crystal was relaxed beforehand in r²SCAN+rVV10 in VASP. The learned potential PET-MAD ranked its faces and endings, and with D3 chose the arrangement, and but for magnetic metals and some other magnets set the film's thinning and inner displacements and each slab's far face, which DFT holds as they are. r²SCAN+rVV10 in our DFT code (PAW, 480 eV, dipole correction) relaxed up to 6 Å on each side of the interface, and the same atoms of each slab alone, for up to three pairs of endings. The values are those of the pair with the highest work of separation less the cost of its two cuts, which is the potential's less what the bare slabs gain in DFT. Band edges are those of the unstrained bulk crystals in HSE06, plus any spin–orbit shift from r²SCAN in VASP, lined up by the atoms' potentials in each slab's middle, and followed to the interface along any field there.", "check_against_measurements": {"summary": "The valence offsets were compared with published measurements on 103 pairs, whatever face was measured, and the conduction offsets on 40, many of them derived from measured gaps. They were 0.91 and 0.93 eV off (root mean square). Half of the valence offsets were within 0.38 eV, but 19 missed by over 1 eV, and the worst by 3.9 eV. Sorted afterwards, those with a face that is said to be made neutral by a partly filled plane, or with a warning of a field, did no better than predicting no change, and those with a gap of over 6 eV were about 1.2 eV off. The work and the dipole are unchecked. About a fifth of the library was added after this comparison: most of its magnets, ordered alloys and semimetals, every crystal of over 24 atoms, and those with Pr, Nd or a noble gas.", "properties": {"valence offset": {"bar": "missed, with a mean error in a change of 0.92 eV, against a bar of 0.35 and 1.76 for predicting no change", "least_change_taken_as_resolved": "0.95 eV"}, "conduction offset": {"bar": "missed, with a mean error in a change of 0.70 eV, against a bar of 0.35 and 1.42 for predicting no change", "least_change_taken_as_resolved": "0.95 eV"}}}, "known_limit": "Our DFT code often warns that a k-mesh, which is shifted off Γ, lacks the crystal's symmetry. For 107 bulk crystals with that warning, the HSE06 gaps were within 0.1 eV of VASP's. Its effect on the slabs is untested.", "warnings": ["Nothing tests how far the two crystals would react in time, or whether this interface could be grown. Other faces, endings or oxygen contents can give very different values."], "substrate": {"formula": "YF3", "space_group": "Pnma", "lattice_lengths_A": [6.37, 6.835, 4.34], "face": "(010)", "cells_in_the_ending": 1, "outer_planes_before_relaxing": "F₂, Y₂F₂ at 1.3 Å, F₂ at 2.6 Å", "on_the_relaxed_bare_face": "each element's outermost atom lies at a depth of 0.0 Å for F and 1.3 Å for Y", "hse06_gap_eV": 10.31, "r2scan_rvv10_gap_without_spin_orbit_coupling_eV": 8.72, "spin_orbit_coupling_included": true, "bare_ionisation_energy_eV": 10.79, "bare_electron_affinity_eV": 0.48}, "film": {"formula": "CaTe", "space_group": "Fm-3m", "lattice_lengths_A": [6.36, 6.36, 6.36], "face": "(100)", "cells_in_the_ending": 1, "outer_planes_before_relaxing": "CaTe, CaTe at 3.2 Å", "on_the_relaxed_bare_face": "each element's outermost atom lies at a depth of 0.0 Å for Te and 0.2 Å for Ca", "note": "The lattice lengths are the unstrained crystal's, and the bare levels the strained film's.", "hse06_gap_eV": 2.02, "r2scan_rvv10_gap_without_spin_orbit_coupling_eV": 1.9, "spin_orbit_coupling_included": true, "bare_ionisation_energy_eV": 4.69, "bare_electron_affinity_eV": 2.67}, "fit": "4 cells of CaTe(100) on 3 of YF₃(010), with [001] along [100], in 82.9 Å² and 192 atoms; the film is strained by +2.4% and +0.2% in the plane and −0.2% along its normal", "values": {"valence_offset_eV": 6.06, "conduction_offset_eV": -2.23, "work_of_separation_J_per_m2": 0.39, "shortest_distance_across_A": 2.34, "interface_dipole_eV": -0.04, "alignment": "straddling (type I), with the lower conduction edge in CaTe and the higher valence edge in CaTe"}, "standard_errors": {}, "definitions": {"valence_offset_eV": "The film's valence edge less the substrate's.", "conduction_offset_eV": "The film's conduction edge less the substrate's.", "work_of_separation_J_per_m2": "The energy to part the interface into two relaxed slabs, with the film still strained.", "shortest_distance_across_A": "The shortest distance between an atom of the substrate and one of the film.", "interface_dipole_eV": "How far joining raises the film's levels against the substrate's, from where a common vacuum level puts them."}, "search": ["the learned potential PET-MAD, with D3's dispersion, relaxed 32 placings, and has a work of separation of 0.53 J/m² for this one", "YF₃ ends, before relaxing and in one cell of its face, in F₂, Y₂F₂ at 1.3 Å, F₂ at 2.6 Å", "CaTe ends, before relaxing and in one cell of its face, in CaTe, CaTe at 3.2 Å"], "other_endings": [], "bonding": "shortest distance across 2.34 Å (Ca–F, the film's atom first); contacts within 1.17 times their covalent radii and 0.7 Å of both atoms' shortest: Ca–F 4.8 per nm² at 2.34–2.40 Å, Te–Y 2.4 per nm² at 3.64 Å", "structure": {"cell_A": [[0.0, 6.37, 0.0], [-13.019, 0.0, 0.0], [0.0, 0.0, 51.2]], "symbols": "F F Y Y F F F F F F Y Y F F F F F F Y Y F F F F F F Y Y F F F F F F Y Y F F F F F F Y Y F F F F F F Y Y F F F F F F Y Y F F F F F F Y Y F F F F F F Y Y F F F F F F Y Y F F F F F F Y Y F F F F F F Y Y F F F F F F Y Y F F F F F F Y Y F F F F F F Y Y F F F F F F Y Y F F F F F F Y Y F F F F Ca Te Ca Te Ca Te Ca Te Ca Te Ca Te Ca Te Ca Te Ca Te Ca Te Ca Te Ca Te Ca Te Ca Te Ca Te Ca Te Ca Te Ca Te Ca Te Ca Te Ca Te Ca Te Ca Te Ca Te", "substrate_atoms": 144, "positions_from_the_learned_potential_A": [[-5.91, 4.19, 6.62], [-4.94, 1.01, 6.62], [-4.68, 5.56, 7.89], [-6.17, 2.38, 7.89], [-8.23, 3.32, 7.85], [-6.95, 0.13, 7.85], [-4.89, 1.05, 9.21], [-5.96, 4.24, 9.21], [-8.16, 5.33, 10.04], [-7.03, 2.14, 10.04], [-8.41, 0.84, 11.34], [-6.79, 4.02, 11.34], [-4.71, 3.05, 11.34], [-6.14, 6.23, 11.34], [-7.02, 2.13, 12.62], [-8.17, 5.31, 12.62], [-6.0, 4.24, 13.49], [-4.85, 1.06, 13.49], [-4.61, 5.54, 14.76], [-6.24, 2.35, 14.76], [-8.31, 3.32, 14.76], [-6.88, 0.13, 14.76], [-4.85, 1.06, 16.04], [-6.0, 4.24, 16.04], [-8.17, 5.31, 16.9], [-7.02, 2.13, 16.9], [-8.41, 0.83, 18.18], [-6.78, 4.02, 18.18], [-4.71, 3.05, 18.18], [-6.14, 6.24, 18.18], [-7.02, 2.13, 19.46], [-8.17, 5.31, 19.46], [-6.0, 4.24, 20.32], [-4.85, 1.06, 20.32], [-4.6, 5.54, 21.54], [-6.25, 2.36, 21.54], [-8.37, 3.31, 21.58], [-6.92, 0.16, 21.62], [-4.78, 1.12, 22.77], [-6.06, 4.3, 22.76], [-8.29, 5.17, 23.87], [-7.15, 2.25, 23.61], [-8.2, 0.82, 24.99], [-6.59, 4.03, 24.92], [-4.62, 3.07, 24.43], [-6.22, 6.25, 24.42], [-6.25, 1.89, 25.85], [-7.51, 5.45, 26.45], [-1.57, 4.19, 6.62], [-0.6, 1.01, 6.62], [-0.34, 5.56, 7.89], [-1.83, 2.38, 7.89], [-3.89, 3.32, 7.85], [-2.61, 0.13, 7.85], [-0.55, 1.05, 9.21], [-1.62, 4.24, 9.21], [-3.82, 5.33, 10.04], [-2.69, 2.14, 10.04], [-4.07, 0.84, 11.34], [-2.45, 4.02, 11.34], [-0.37, 3.05, 11.34], [-1.8, 6.23, 11.34], [-2.68, 2.13, 12.62], [-3.83, 5.31, 12.62], [-1.66, 4.24, 13.49], [-0.51, 1.06, 13.49], [-0.27, 5.54, 14.76], [-1.9, 2.35, 14.76], [-3.97, 3.32, 14.76], [-2.54, 0.13, 14.76], [-0.51, 1.06, 16.04], [-1.66, 4.24, 16.04], [-3.83, 5.31, 16.9], [-2.68, 2.13, 16.9], [-4.07, 0.83, 18.18], [-2.44, 4.02, 18.18], [-0.37, 3.05, 18.18], [-1.8, 6.24, 18.18], [-2.68, 2.13, 19.46], [-3.83, 5.31, 19.46], [-1.66, 4.24, 20.32], [-0.51, 1.06, 20.32], [-0.26, 5.52, 21.61], [-1.9, 2.33, 21.6], [-3.93, 3.35, 21.63], [-2.48, 0.12, 21.58], [-0.48, 1.02, 22.94], [-1.61, 4.19, 22.97], [-3.7, 5.44, 23.61], [-2.55, 1.99, 23.89], [-4.27, 0.85, 24.92], [-2.65, 4.01, 25.0], [-0.55, 3.08, 25.29], [-1.96, 6.2, 25.36], [-3.34, 2.28, 26.45], [-4.6, 5.08, 25.84], [-10.25, 4.19, 6.62], [-9.28, 1.01, 6.62], [-9.02, 5.56, 7.89], [-10.51, 2.38, 7.89], [-12.57, 3.32, 7.85], [-11.29, 0.13, 7.85], [-9.23, 1.05, 9.21], [-10.3, 4.24, 9.21], [-12.5, 5.33, 10.04], [-11.37, 2.14, 10.04], [-12.75, 0.84, 11.34], [-11.13, 4.02, 11.34], [-9.05, 3.05, 11.34], [-10.48, 6.23, 11.34], [-11.36, 2.13, 12.62], [-12.51, 5.31, 12.62], [-10.34, 4.24, 13.49], [-9.19, 1.06, 13.49], [-8.95, 5.54, 14.76], [-10.58, 2.35, 14.76], [-12.65, 3.32, 14.76], [-11.22, 0.13, 14.76], [-9.19, 1.06, 16.04], [-10.34, 4.24, 16.04], [-12.51, 5.31, 16.9], [-11.36, 2.13, 16.9], [-12.75, 0.83, 18.18], [-11.12, 4.02, 18.18], [-9.05, 3.05, 18.18], [-10.48, 6.24, 18.18], [-11.36, 2.13, 19.46], [-12.51, 5.31, 19.46], [-10.34, 4.24, 20.32], [-9.19, 1.06, 20.32], [-8.95, 5.51, 21.6], [-10.59, 2.33, 21.61], [-12.65, 3.3, 21.64], [-11.22, 0.12, 21.64], [-9.24, 1.0, 22.97], [-10.37, 4.2, 22.95], [-12.44, 5.38, 23.92], [-11.42, 2.18, 23.92], [-12.86, 0.92, 25.15], [-11.04, 4.1, 25.15], [-8.88, 3.01, 25.36], [-10.27, 6.24, 25.3], [-11.26, 2.25, 26.43], [-12.61, 5.45, 26.43], [-7.05, 2.08, 44.42], [-7.06, 5.27, 44.58], [-7.05, 5.27, 41.39], [-7.06, 2.09, 41.34], [-7.06, 2.08, 38.19], [-7.06, 5.27, 38.19], [-7.06, 5.27, 35.02], [-7.06, 2.08, 35.02], [-7.09, 2.1, 31.83], [-7.05, 5.29, 31.89], [-7.05, 5.34, 28.72], [-7.17, 2.14, 28.73], [-0.55, 2.08, 44.42], [-0.55, 5.27, 44.58], [-0.54, 5.27, 41.39], [-0.55, 2.09, 41.34], [-0.55, 2.08, 38.19], [-0.55, 5.27, 38.19], [-0.55, 5.27, 35.02], [-0.55, 2.08, 35.02], [-0.56, 2.05, 31.81], [-0.52, 5.24, 31.87], [-0.42, 5.25, 28.66], [-0.6, 2.04, 28.67], [-10.31, 5.27, 44.42], [-10.31, 2.09, 44.58], [-10.31, 2.09, 41.39], [-10.31, 5.27, 41.34], [-10.32, 5.27, 38.19], [-10.32, 2.08, 38.19], [-10.32, 2.08, 35.02], [-10.32, 5.27, 35.02], [-10.3, 5.23, 31.82], [-10.34, 2.05, 31.87], [-10.43, 2.06, 28.66], [-10.25, 5.22, 28.68], [-3.8, 5.27, 44.42], [-3.8, 2.09, 44.58], [-3.8, 2.09, 41.39], [-3.8, 5.27, 41.34], [-3.81, 5.27, 38.19], [-3.81, 2.08, 38.19], [-3.81, 2.08, 35.02], [-3.81, 5.27, 35.02], [-3.77, 5.29, 31.83], [-3.82, 2.1, 31.89], [-3.8, 2.16, 28.72], [-3.69, 5.33, 28.73]], "relaxed_positions_A": [[-5.91, 4.19, 6.62], [-4.94, 1.01, 6.62], [-4.68, 5.56, 7.89], [-6.17, 2.38, 7.89], [-8.23, 3.32, 7.85], [-6.95, 0.13, 7.85], [-4.89, 1.05, 9.21], [-5.96, 4.24, 9.21], [-8.16, 5.33, 10.04], [-7.03, 2.14, 10.04], [-8.41, 0.84, 11.34], [-6.79, 4.02, 11.34], [-4.71, 3.05, 11.34], [-6.14, 6.23, 11.34], [-7.02, 2.13, 12.62], [-8.17, 5.31, 12.62], [-6.0, 4.24, 13.49], [-4.85, 1.06, 13.49], [-4.61, 5.54, 14.76], [-6.24, 2.35, 14.76], [-8.31, 3.32, 14.76], [-6.88, 0.13, 14.76], [-4.85, 1.06, 16.04], [-6.0, 4.24, 16.04], [-8.17, 5.31, 16.9], [-7.02, 2.13, 16.9], [-8.41, 0.83, 18.18], [-6.78, 4.02, 18.18], [-4.71, 3.05, 18.18], [-6.14, 6.24, 18.18], [-7.02, 2.13, 19.46], [-8.17, 5.31, 19.46], [-6.0, 4.24, 20.32], [-4.85, 1.06, 20.32], [-4.6, 5.56, 21.56], [-6.24, 2.37, 21.56], [-8.36, 3.32, 21.55], [-6.92, 0.17, 21.6], [-4.79, 1.13, 22.75], [-6.06, 4.31, 22.75], [-8.28, 5.18, 23.85], [-7.15, 2.25, 23.58], [-8.21, 0.82, 25.0], [-6.58, 4.04, 24.92], [-4.62, 3.08, 24.39], [-6.23, 6.27, 24.39], [-6.24, 1.9, 25.79], [-7.49, 5.46, 26.41], [-1.57, 4.19, 6.62], [-0.6, 1.01, 6.62], [-0.34, 5.56, 7.89], [-1.83, 2.38, 7.89], [-3.89, 3.32, 7.85], [-2.61, 0.13, 7.85], [-0.55, 1.05, 9.21], [-1.62, 4.24, 9.21], [-3.82, 5.33, 10.04], [-2.69, 2.14, 10.04], [-4.07, 0.84, 11.34], [-2.45, 4.02, 11.34], [-0.37, 3.05, 11.34], [-1.8, 6.23, 11.34], [-2.68, 2.13, 12.62], [-3.83, 5.31, 12.62], [-1.66, 4.24, 13.49], [-0.51, 1.06, 13.49], [-0.27, 5.54, 14.76], [-1.9, 2.35, 14.76], [-3.97, 3.32, 14.76], [-2.54, 0.13, 14.76], [-0.51, 1.06, 16.04], [-1.66, 4.24, 16.04], [-3.83, 5.31, 16.9], [-2.68, 2.13, 16.9], [-4.07, 0.83, 18.18], [-2.44, 4.02, 18.18], [-0.37, 3.05, 18.18], [-1.8, 6.24, 18.18], [-2.68, 2.13, 19.46], [-3.83, 5.31, 19.46], [-1.66, 4.24, 20.32], [-0.51, 1.06, 20.32], [-0.26, 5.53, 21.64], [-1.89, 2.33, 21.62], [-3.93, 3.36, 21.6], [-2.49, 0.13, 21.55], [-0.49, 1.03, 22.93], [-1.61, 4.19, 22.95], [-3.69, 5.44, 23.58], [-2.56, 2.0, 23.85], [-4.27, 0.85, 24.92], [-2.64, 4.0, 25.0], [-0.55, 3.06, 25.23], [-1.96, 6.19, 25.32], [-3.36, 2.28, 26.41], [-4.61, 5.08, 25.79], [-10.25, 4.19, 6.62], [-9.28, 1.01, 6.62], [-9.02, 5.56, 7.89], [-10.51, 2.38, 7.89], [-12.57, 3.32, 7.85], [-11.29, 0.13, 7.85], [-9.23, 1.05, 9.21], [-10.3, 4.24, 9.21], [-12.5, 5.33, 10.04], [-11.37, 2.14, 10.04], [-12.75, 0.84, 11.34], [-11.13, 4.02, 11.34], [-9.05, 3.05, 11.34], [-10.48, 6.23, 11.34], [-11.36, 2.13, 12.62], [-12.51, 5.31, 12.62], [-10.34, 4.24, 13.49], [-9.19, 1.06, 13.49], [-8.95, 5.54, 14.76], [-10.58, 2.35, 14.76], [-12.65, 3.32, 14.76], [-11.22, 0.13, 14.76], [-9.19, 1.06, 16.04], [-10.34, 4.24, 16.04], [-12.51, 5.31, 16.9], [-11.36, 2.13, 16.9], [-12.75, 0.83, 18.18], [-11.12, 4.02, 18.18], [-9.05, 3.05, 18.18], [-10.48, 6.24, 18.18], [-11.36, 2.13, 19.46], [-12.51, 5.31, 19.46], [-10.34, 4.24, 20.32], [-9.19, 1.06, 20.32], [-8.96, 5.52, 21.62], [-10.58, 2.34, 21.64], [-12.65, 3.31, 21.62], [-11.22, 0.13, 21.62], [-9.24, 1.01, 22.95], [-10.36, 4.21, 22.93], [-12.45, 5.38, 23.87], [-11.42, 2.19, 23.87], [-12.83, 0.91, 25.16], [-11.04, 4.1, 25.16], [-8.89, 3.01, 25.32], [-10.29, 6.24, 25.23], [-11.23, 2.21, 26.37], [-12.64, 5.39, 26.37], [-7.05, 2.05, 44.35], [-7.05, 5.24, 44.51], [-7.04, 5.24, 41.32], [-7.05, 2.05, 41.27], [-7.05, 2.05, 38.13], [-7.05, 5.23, 38.13], [-7.05, 5.23, 34.96], [-7.05, 2.05, 34.96], [-7.09, 2.07, 31.81], [-7.04, 5.26, 31.82], [-7.05, 5.33, 28.7], [-7.17, 2.13, 28.66], [-0.54, 2.05, 44.35], [-0.54, 5.24, 44.51], [-0.53, 5.24, 41.32], [-0.54, 2.05, 41.27], [-0.54, 2.05, 38.13], [-0.54, 5.23, 38.13], [-0.54, 5.23, 34.96], [-0.54, 2.05, 34.96], [-0.56, 2.02, 31.77], [-0.51, 5.21, 31.78], [-0.43, 5.21, 28.63], [-0.61, 2.0, 28.55], [-10.3, 5.24, 44.35], [-10.3, 2.05, 44.51], [-10.3, 2.05, 41.32], [-10.3, 5.24, 41.27], [-10.31, 5.23, 38.13], [-10.31, 2.05, 38.13], [-10.31, 2.05, 34.96], [-10.31, 5.23, 34.96], [-10.29, 5.2, 31.77], [-10.34, 2.02, 31.78], [-10.43, 2.03, 28.63], [-10.25, 5.18, 28.55], [-3.79, 5.24, 44.35], [-3.79, 2.05, 44.51], [-3.79, 2.05, 41.32], [-3.79, 5.24, 41.27], [-3.8, 5.23, 38.13], [-3.8, 2.05, 38.13], [-3.8, 2.05, 34.96], [-3.8, 5.23, 34.96], [-3.77, 5.26, 31.81], [-3.81, 2.07, 31.82], [-3.8, 2.15, 28.7], [-3.68, 5.32, 28.67]], "largest_force_eV_per_A": 0.076}, "run_times": ["structure search with the learned potential PET-MAD and D3 (192 atoms): 561 s on 16 vCPUs (AMD EPYC).", "r²SCAN+rVV10 potentials and edges of a bulk crystal in our DFT code, 2 runs (2 to 16 atoms): 4 to 5 s each on 16 vCPUs (AMD EPYC).", "HSE06 band edges of a bulk crystal in our DFT code, 2 runs (2 to 16 atoms): 4 to 9 s each on 16 vCPUs (AMD EPYC, Intel Xeon).", "r²SCAN+rVV10 relaxation of a slab in our DFT code, 3 runs (48 to 192 atoms): 40 to 1,827 s each on 16 vCPUs (AMD EPYC).", "r²SCAN+rVV10 single point of a slab in our DFT code, 3 runs (48 to 192 atoms): 41 to 382 s each on 16 vCPUs (AMD EPYC, Intel Xeon)."]}